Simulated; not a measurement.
{"formula": "LaAg3Ga2", "space_group": "Cmmm", "property": "orbital make-up of the electronic states", "method": {"name": "r²SCAN, with Löwdin's projections of the states", "program": "our DFT code", "known_error": "In our tests on 61 crystals, our DFT code and VASP agreed within 0.05 eV on a centre and 1 point on a share nine times in ten, but another choice of orbitals often changes a share by 10 to 60% of itself, and typically moves a centre by 0.1 eV, or by 0.3 for an early metal's d and 0.7 for a metal's p."}, "notes": ["Our DFT code projects the states on free atoms' orbitals, made orthogonal by Löwdin's method, and our own script averages over energy, so counts and shares are approximate.", "A shell's centre is the mean energy of the middle 80% of its filled states, over all its element's atoms, and its marks are the means around their 10% and 90% points. Its count includes its share of the bonds, so a formally empty shell has one too.", "Energies are from the Fermi level, and states are counted down to −12 eV, or −17 for La 5d, Ga 4s and Ga 4p. A shell may have gaps between its marks, so its centre is a mean and needn't be a level. Weight in a distant band can pull a mark far out, and the centre too.", "Densities of states are of both spins, and are converged to about 5%, except beside narrow peaks and in dips. Those at the Fermi level are averaged over about 0.1 eV, so beside a steep edge they take in its tail.", "The rest of the states lies in shells that aren't named, such as most elements' outer s, or in no orbital, as between the atoms. Most metals' empty p shells aren't projected on, so their neighbours' counts and shares take in part of that weight.", "The d shell of La is wide enough to take in part of the neighbours' states, so its weight in the filled states and at the Fermi level can be too high.", "The f shell of La is empty in the free atom, so its count is mixed in from other states, and its weight in the filled states and at the Fermi level depends much on the projection."], "values": {"filled_shells": {"La 5d": {"electrons_per_atom": 2.2, "centre_eV": -2.25, "lower_mark_eV": -6.5, "upper_mark_eV": -0.3}, "La 4f": {"electrons_per_atom": 0.1, "centre_eV": -2.01, "lower_mark_eV": -5.8, "upper_mark_eV": -0.1}, "Ag 4d": {"electrons_per_atom": 9.7, "centre_eV": -5.31, "lower_mark_eV": -6.3, "upper_mark_eV": -4.2}, "Ga 4s": {"electrons_per_atom": 1.2, "centre_eV": -6.64, "lower_mark_eV": -9.1, "upper_mark_eV": -1.9}, "Ga 4p": {"electrons_per_atom": 2.5, "centre_eV": -3.0, "lower_mark_eV": -7.0, "upper_mark_eV": -0.5}}, "states_at_the_fermi_level_per_eV_per_atom": 0.39, "mean_states_per_eV_per_atom_in_ranges_from_the_fermi_level": {"−1.5 to 0 eV": 0.44, "−0.3 to 0 eV": 0.42, "0 to 0.3 eV": 0.39, "0 to 1.5 eV": 0.38}, "shares_at_the_fermi_level_percent": {"La 5d": 34, "Ga 4p": 33, "Ag 4d": 7, "La 4f": 5, "Ga 4s": 4, "the rest": 17}, "states_at_the_fermi_level_per_eV_per_atom_of_its_element": {"La 5d": 0.8, "La 4f": 0.11, "Ag 4d": 0.051, "Ga 4s": 0.049, "Ga 4p": 0.38}}, "structure": {"cell": {"a": 5.481, "b": 9.727, "c": 4.521}, "sites": [["La", "2a", 0, 0, 0], ["Ag", "2c", 0.5, 0, 0.5], ["Ag", "4i", 0, 0.3256, 0], ["Ga", "4f", 0.25, 0.25, 0.5]], "relaxed_in": "r²SCAN", "starting_structure": "a guess, made by putting other elements into another crystal's structure, and relaxing or resizing it with learned potentials"}, "ground_state": {"method": "r²SCAN", "program": "our DFT code", "energy_above_hull_meV_per_atom": 77, "magnetic_order": "none"}, "notes_on_the_results": {"notes": ["Within 1.5 eV of the Fermi level the density of states, per eV and atom and averaged over about 0.1 eV, is highest (0.62) at the upper end of that range. Within 1.5 eV of the Fermi level it is lowest (0.29) at +0.90 eV."]}, "run_times": {"this_property": ["Our DFT code, r²SCAN single point with density of states (6 atoms, 8×8×8 k-mesh, 2,940-point k-mesh for the density of states): 16 s on 16 vCPUs (AMD EPYC)."]}}